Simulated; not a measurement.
{"formula": "Fr2NaLaCl6", "space_group": "Fm-3m", "property": "Bader charges", "method": {"name": "r²SCAN+rVV10, with Bader's analysis of the density", "program": "our DFT code", "known_error": "In our tests on over 100 crystals, our DFT code's and VASP's mean charges of an element differed by 0.01 e in the median, and by about 0.3 e at most, in perchlorates, where our DFT code's match a calculation with all the electrons."}, "notes": ["A Bader charge is not an oxidation state: in a salt it's usually smaller, and in an alloy it also counts how the atoms share the space.", "Our own script averages the atoms' charges, and gives any maximum of the density on a bond between two like atoms of a non-metal or metalloid to those atoms.", "The values leave out spin–orbit coupling.", "The remaining notes are on the crystal's structure and ground state.", "Nearly all the compounds of Fr from which the hull is built are copies of like elements' compounds, so a missing competing phase is likelier than usual.", "The gap of a halide in r²SCAN+rVV10 is typically 25 to 35% too narrow, by our tests."], "structure": {"cell": {"a": 10.942}, "sites": [["Fr", "8c", 0.25, 0.25, 0.25], ["Na", "4a", 0, 0, 0], ["La", "4b", 0.5, 0.5, 0.5], ["Cl", "24e", 0.2477, 0, 0]], "relaxed_in": "r²SCAN+rVV10", "starting_structure": "a guess, made by putting other elements into another crystal's structure, with its cell estimated from like compounds, by learned potentials and a fit to DFT's volumes"}, "values": {"mean_charges_e": {"Fr": 0.89, "Na": 0.88, "La": 2.09, "Cl": -0.79}, "mean_basin_volumes_Å3": {"Fr": 44.3, "Na": 8.6, "La": 20.1, "Cl": 35.0}}, "ground_state": {"method": "r²SCAN+rVV10", "program": "our DFT code", "energy_above_hull_meV_per_atom": 0, "magnetic_order": "none"}, "run_times": {"this_property": ["Our DFT code, r²SCAN+rVV10 single point with Bader charges (10 atoms, 5×5×5 k-mesh): 31 s on 4 vCPUs (Intel Xeon)."]}}